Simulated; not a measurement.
{"material": "P31c Si₃N₄(10-10) on F-43m BN(110)", "family": "junctions of semiconductors and insulators", "design": {"substrate": "BN F-43m", "film": "Si3N4 P31c", "fit": 1}, "method": "One abrupt interface between two stoichiometric slabs in vacuum, at 0 K, with the film strained to the substrate. Indices are on the axes of each space group's standard setting. Each crystal was relaxed beforehand in r²SCAN+rVV10 in VASP. The learned potential PET-MAD ranked its faces and endings, and with D3 chose the arrangement, and but for magnetic metals and some other magnets set the film's thinning and inner displacements and each slab's far face, which DFT holds as they are. r²SCAN+rVV10 in our DFT code (PAW, 480 eV, dipole correction) relaxed up to 6 Å on each side of the interface, and the same atoms of each slab alone, for up to three pairs of endings. The values are those of the pair with the highest work of separation less the cost of its two cuts, which is the potential's less what the bare slabs gain in DFT. Band edges are those of the unstrained bulk crystals in HSE06, plus any spin–orbit shift from r²SCAN in VASP, lined up by the atoms' potentials in each slab's middle, and followed to the interface along any field there.", "check_against_measurements": {"summary": "The valence offsets were compared with published measurements on 103 pairs, whatever face was measured, and the conduction offsets on 40, many of them derived from measured gaps. They were 0.91 and 0.93 eV off (root mean square). Half of the valence offsets were within 0.38 eV, but 19 missed by over 1 eV, and the worst by 3.9 eV. Sorted afterwards, those with a face that is said to be made neutral by a partly filled plane, or with a warning of a field, did no better than predicting no change, and those with a gap of over 6 eV were about 1.2 eV off. The work and the dipole are unchecked. About a fifth of the library was added after this comparison: most of its magnets, ordered alloys and semimetals, every crystal of over 24 atoms, and those with Pr, Nd or a noble gas.", "properties": {"valence offset": {"bar": "missed, with a mean error in a change of 0.92 eV, against a bar of 0.35 and 1.76 for predicting no change", "least_change_taken_as_resolved": "0.95 eV"}, "conduction offset": {"bar": "missed, with a mean error in a change of 0.70 eV, against a bar of 0.35 and 1.42 for predicting no change", "least_change_taken_as_resolved": "0.95 eV"}}}, "known_limit": "Our DFT code often warns that a k-mesh, which is shifted off Γ, lacks the crystal's symmetry. For 107 bulk crystals with that warning, the HSE06 gaps were within 0.1 eV of VASP's. Its effect on the slabs is untested.", "warnings": ["Only those faces of Si₃N₄ that have small cells were tried, so it may have one of lower energy.", "Nothing tests how far the two crystals would react in time, or whether this interface could be grown. Other faces, endings or oxygen contents can give very different values."], "caution": "Some of these results are doubtful; see the notes after them.", "substrate": {"formula": "BN", "space_group": "F-43m", "lattice_lengths_A": [3.611, 3.611, 3.611], "face": "(110)", "cells_in_the_ending": 1, "outer_planes_before_relaxing": "BN, BN at 1.3 Å, BN at 2.6 Å", "on_the_relaxed_bare_face": "each element's outermost atom lies at a depth of 0.0 Å for N and 0.2 Å for B", "hse06_gap_eV": 5.79, "r2scan_rvv10_gap_without_spin_orbit_coupling_eV": 4.96, "spin_orbit_coupling_included": false, "bare_ionisation_energy_eV": 7.94, "bare_electron_affinity_eV": 2.15}, "film": {"formula": "Si3N4", "space_group": "P31c", "lattice_lengths_A": [7.744, 7.744, 5.614], "face": "(10-10)", "cells_in_the_ending": 1, "outer_planes_before_relaxing": "N₂, Si₂N at 0.5 Å, Si at 1.1 Å, Si at 1.7 Å (the cut goes through a plane of N₄, and leaves it partly filled, with N₂)", "on_the_relaxed_bare_face": "each element's outermost atom lies at a depth of 0.0 Å for N and 0.7 Å for Si", "note": "The lattice lengths are the unstrained crystal's, and the bare levels the strained film's.", "hse06_gap_eV": 6.14, "r2scan_rvv10_gap_without_spin_orbit_coupling_eV": 5.31, "spin_orbit_coupling_included": false, "bare_ionisation_energy_eV": 8.34, "bare_electron_affinity_eV": 2.2}, "fit": "2 cells of Si₃N₄(10-10) on 9 of BN(110), with [1-210] along [1-1-4], in 83.0 Å² and 366 atoms; the film is strained by −1.1% and −3.5% in the plane and +1.5% along its normal", "values": {"valence_offset_eV": 0.35, "conduction_offset_eV": 0.7, "work_of_separation_J_per_m2": 1.41, "shortest_distance_across_A": 1.49, "interface_dipole_eV": 0.76, "alignment": "staggered (type II), with the lower conduction edge in BN and the higher valence edge in Si₃N₄"}, "standard_errors": {}, "definitions": {"valence_offset_eV": "The film's valence edge less the substrate's.", "conduction_offset_eV": "The film's conduction edge less the substrate's.", "work_of_separation_J_per_m2": "The energy to part the interface into two relaxed slabs, with the film still strained.", "shortest_distance_across_A": "The shortest distance between an atom of the substrate and one of the film.", "interface_dipole_eV": "How far joining raises the film's levels against the substrate's, from where a common vacuum level puts them."}, "search": ["the learned potential PET-MAD, with D3's dispersion, relaxed 64 placings of 2 pairs of endings, and has a work of separation of 1.42 J/m² for this one", "BN ends, before relaxing and in one cell of its face, in BN, BN at 1.3 Å, BN at 2.6 Å", "Si₃N₄ ends, before relaxing and in one cell of its face, in N₂, Si₂N at 0.5 Å, Si at 1.1 Å, Si at 1.7 Å (the cut goes through a plane of N₄, and leaves it partly filled, with N₂)"], "other_endings": ["in the same DFT with Si₃N₄ ending in Si, SiN at 0.7 Å, N₄ at 1.2 Å, Si at 1.7 Å (the cut goes through a plane of Si₂, and leaves it partly filled, with Si), which ranks 0.23 J/m² behind: valence offset +1.68 eV, conduction offset +2.03 eV, dipole +0.20 eV and work of separation 1.32 J/m², with a bare ionisation energy of 6.46 eV for Si₃N₄ and N–B nearest across (its joined cell's furthest atom, of Si, moved 1.92 Å; less sure, for states deep in a bare slab's gap and a rearranged joined cell)"], "bonding": "shortest distance across 1.49 Å (N–B, the film's atom first); contacts within 1.17 times their covalent radii and 0.7 Å of both atoms' shortest: N–B 7.2 per nm² at 1.49–1.60 Å, Si–N 4.8 per nm² at 1.76–1.92 Å", "structure": {"cell_A": [[2.553, 7.221, 0.0], [-10.212, 3.611, 0.0], [0.0, 0.0, 48.0]], "symbols": "B N B N B N B N B N B N B N B N B N B N B N B N B N B N B N B N B N B N B N B N B N B N B N B N B N B N B N B N B N B N B N B N B N B N B N B N B N B N B N B N B N B N B N B N B N B N B N B N B N B N B N B N B N B N B N B N B N B N B N B N B N B N B N B N B N B N B N B N B N B N B N B N B N B N B N B N B N B N B N B N B N B N B N B N B N B N B N B N B N B N B N B N B N B N B N B N B N B N B N N N N Si Si Si Si N N N N N Si Si Si Si N N N N N Si Si Si Si N N N N N N Si Si Si Si N N N N N Si Si Si Si N N N N N Si Si Si Si N N N N N N Si Si Si Si N N N N N Si Si Si Si N N N N N Si Si Si Si N N N N N N Si Si Si Si N N N N N Si Si Si Si N N N N N Si Si Si Si N N N N N N Si Si Si Si N N N N N Si Si Si Si N N N N N Si Si Si Si N N N N N N Si Si Si Si N N N N N Si Si Si Si N N N N N Si Si Si Si N N N", "substrate_atoms": 198, "positions_from_the_learned_potential_A": [[-7.66, 7.03, 7.12], [-6.38, 6.38, 6.9], [-6.38, 5.41, 8.13], [-7.66, 4.53, 8.15], [-7.66, 3.61, 9.47], [-6.38, 6.32, 9.45], [-6.38, 5.42, 10.72], [-7.66, 4.51, 10.72], [-7.66, 7.22, 12.0], [-6.38, 6.32, 12.0], [-6.38, 5.42, 13.27], [-7.66, 4.51, 13.27], [-7.66, 3.61, 14.55], [-6.38, 6.32, 14.55], [-6.38, 5.42, 15.83], [-7.66, 4.51, 15.83], [-7.67, 3.6, 17.09], [-6.39, 6.31, 17.09], [-6.39, 5.34, 18.3], [-7.68, 4.49, 18.35], [-7.61, 3.55, 19.66], [-6.29, 6.27, 19.51], [-7.66, 10.64, 7.12], [-6.38, 9.99, 6.9], [-6.38, 9.02, 8.13], [-7.66, 8.14, 8.15], [-7.66, 7.22, 9.47], [-6.38, 9.93, 9.45], [-6.38, 9.03, 10.72], [-7.66, 8.12, 10.72], [-10.21, 3.61, 12.0], [-6.38, 9.93, 12.0], [-6.38, 9.03, 13.27], [-7.66, 8.12, 13.27], [-7.66, 7.22, 14.55], [-6.38, 9.93, 14.55], [-6.38, 9.03, 15.83], [-7.66, 8.12, 15.83], [-7.67, 7.23, 17.11], [-6.39, 9.91, 17.14], [-6.4, 9.01, 18.47], [-7.66, 8.12, 18.44], [-7.71, 7.09, 19.63], [-6.41, 9.86, 19.85], [-5.11, 7.03, 7.12], [-3.83, 6.38, 6.9], [-3.83, 5.41, 8.13], [-5.11, 4.53, 8.15], [-5.11, 3.61, 9.47], [-3.83, 6.32, 9.45], [-3.83, 5.42, 10.72], [-5.11, 4.51, 10.72], [-5.11, 7.22, 12.0], [-3.83, 6.32, 12.0], [-3.83, 5.42, 13.27], [-5.11, 4.51, 13.27], [-5.11, 3.61, 14.55], [-3.83, 6.32, 14.55], [-3.83, 5.42, 15.83], [-5.11, 4.51, 15.83], [-5.09, 3.59, 17.05], [-3.83, 6.33, 17.09], [-3.82, 5.44, 18.38], [-5.08, 4.51, 18.35], [-5.12, 3.41, 19.36], [-3.84, 6.38, 19.62], [-7.66, 3.42, 7.12], [-6.38, 2.76, 6.9], [-3.83, 9.02, 8.13], [-5.11, 8.14, 8.15], [-5.11, 7.22, 9.47], [-6.38, 2.71, 9.45], [-3.83, 9.03, 10.72], [-5.11, 8.12, 10.72], [-7.66, 3.61, 12.0], [-6.38, 2.71, 12.0], [-3.83, 9.03, 13.27], [-5.11, 8.12, 13.27], [-5.11, 7.22, 14.55], [-6.38, 2.71, 14.55], [-3.83, 9.03, 15.83], [-5.11, 8.12, 15.83], [-5.11, 7.22, 17.06], [-6.38, 2.71, 17.06], [-3.82, 9.05, 18.35], [-5.1, 8.15, 18.39], [-5.05, 7.02, 19.31], [-6.37, 2.77, 19.51], [-2.55, 7.03, 7.12], [-1.28, 6.38, 6.9], [-1.28, 5.41, 8.13], [-2.55, 4.53, 8.15], [-2.55, 3.61, 9.47], [-1.28, 6.32, 9.45], [-1.28, 5.42, 10.72], [-2.55, 4.51, 10.72], [-2.55, 7.22, 12.0], [-1.28, 6.32, 12.0], [-1.28, 5.42, 13.27], [-2.55, 4.51, 13.27], [-2.55, 3.61, 14.55], [-1.28, 6.32, 14.55], [-1.28, 5.42, 15.83], [-2.55, 4.51, 15.83], [-2.54, 3.63, 17.1], [-1.28, 6.33, 17.13], [-1.31, 5.46, 18.45], [-2.56, 4.56, 18.39], [-2.52, 3.66, 19.64], [-1.35, 6.41, 19.78], [-5.11, 3.42, 7.12], [-3.83, 2.76, 6.9], [-3.83, 1.8, 8.13], [-2.55, 8.14, 8.15], [-2.55, 7.22, 9.47], [-3.83, 2.71, 9.45], [-3.83, 1.81, 10.72], [-2.55, 8.12, 10.72], [-5.11, 3.61, 12.0], [-3.83, 2.71, 12.0], [-3.83, 1.81, 13.27], [-2.55, 8.12, 13.27], [-2.55, 7.22, 14.55], [-3.83, 2.71, 14.55], [-3.83, 1.81, 15.83], [-2.55, 8.12, 15.83], [-2.55, 7.23, 17.09], [-3.81, 2.72, 17.11], [-3.82, 1.78, 18.36], [-2.55, 8.15, 18.36], [-2.63, 7.31, 19.68], [-3.82, 2.77, 19.69], [-0.0, 3.42, 7.12], [-8.94, 6.38, 6.9], [-8.94, 5.41, 8.13], [-0.0, 0.92, 8.15], [-7.66, 10.83, 9.47], [-8.94, 6.32, 9.45], [-8.94, 5.42, 10.72], [0.0, 0.9, 10.72], [0.0, 3.61, 12.0], [-8.94, 6.32, 12.0], [-8.94, 5.42, 13.27], [0.0, 0.9, 13.27], [-7.66, 10.83, 14.55], [-8.94, 6.32, 14.55], [-8.94, 5.42, 15.83], [0.0, 0.9, 15.83], [-7.67, 10.8, 17.1], [-8.94, 6.32, 17.08], [-8.96, 5.36, 18.35], [-0.0, 0.85, 18.39], [2.49, 7.19, 19.75], [-8.98, 6.31, 19.52], [-0.0, 7.03, 7.12], [1.28, 6.38, 6.9], [1.28, 5.41, 8.13], [-0.0, 4.53, 8.15], [0.0, 3.61, 9.47], [1.28, 6.32, 9.45], [1.28, 5.42, 10.72], [0.0, 4.51, 10.72], [0.0, 7.22, 12.0], [1.28, 6.32, 12.0], [1.28, 5.42, 13.27], [0.0, 4.51, 13.27], [0.0, 3.61, 14.55], [1.28, 6.32, 14.55], [1.28, 5.42, 15.83], [0.0, 4.51, 15.83], [-0.0, 3.61, 17.06], [1.27, 6.31, 17.12], [1.28, 5.45, 18.46], [-0.01, 4.59, 18.4], [0.05, 3.44, 19.3], [1.24, 6.35, 19.72], [-2.55, 3.42, 7.12], [-1.28, 2.76, 6.9], [-1.28, 1.8, 8.13], [-2.55, 0.92, 8.15], [0.0, 7.22, 9.47], [-1.28, 2.71, 9.45], [-1.28, 1.81, 10.72], [0.0, 8.12, 10.72], [-2.55, 3.61, 12.0], [-1.28, 2.71, 12.0], [-1.28, 1.81, 13.27], [-2.55, 0.9, 13.27], [0.0, 7.22, 14.55], [-1.28, 2.71, 14.55], [-1.28, 1.81, 15.83], [-2.55, 0.9, 15.83], [-0.01, 7.22, 17.12], [-1.27, 2.71, 17.1], [-1.27, 1.75, 18.34], [-2.56, 0.91, 18.4], [0.02, 7.24, 19.73], [-1.23, 2.74, 19.51], [-6.25, 5.49, 40.52], [-3.64, 6.91, 41.1], [-5.94, 2.55, 40.95], [2.11, 6.49, 40.42], [-4.9, 6.44, 40.21], [-5.76, 3.82, 39.92], [-7.6, 5.57, 39.24], [-4.22, 3.56, 39.01], [-6.96, 4.09, 38.69], [-7.34, 9.85, 38.85], [-4.57, 6.6, 38.55], [-7.22, 6.98, 38.3], [-8.03, 8.47, 38.05], [-9.57, 4.02, 37.8], [-5.8, 6.67, 37.38], [-6.76, 3.89, 37.04], [-5.9, 2.45, 36.81], [-8.4, 3.84, 36.51], [-5.92, 5.27, 36.42], [-3.02, 7.04, 36.36], [-5.58, 7.95, 36.27], [-3.98, 8.37, 35.88], [-6.93, 8.32, 35.29], [-8.51, 3.84, 34.77], [-6.15, 5.59, 34.75], [-7.3, 6.85, 34.48], [-6.93, 4.16, 34.2], [-3.94, 8.64, 34.16], [-6.49, 9.54, 34.16], [-4.38, 3.26, 34.12], [-4.74, 5.95, 33.85], [-8.7, 6.5, 33.57], [-5.96, 2.94, 33.55], [-4.38, 7.41, 33.03], [-6.58, 9.27, 32.45], [-3.06, 7.04, 32.01], [-5.6, 7.95, 31.98], [-8.45, 6.19, 31.89], [-5.82, 2.97, 31.83], [-8.54, 3.36, 31.51], [-9.31, 4.86, 31.22], [-8.35, 7.56, 30.86], [-7.07, 3.05, 30.66], [-5.48, 7.56, 30.29], [-4.71, 6.07, 30.01], [-7.1, 7.48, 29.69], [-4.63, 8.9, 29.63], [-4.32, 3.43, 29.53], [-6.89, 4.33, 29.51], [-5.31, 4.76, 29.07], [-8.21, 4.71, 28.48], [-7.23, 7.45, 27.97], [-4.88, 9.2, 27.95], [-8.57, 3.24, 27.67], [-5.66, 7.77, 27.39], [-5.22, 5.03, 27.36], [-7.77, 5.93, 27.36], [-3.1, 6.87, 27.32], [-6.02, 2.34, 27.04], [-7.43, 10.11, 26.77], [-4.68, 6.55, 26.75], [-5.68, 3.82, 26.26], [-7.86, 5.7, 25.6], [-4.37, 3.43, 25.26], [-6.84, 4.39, 25.17], [-7.11, 9.76, 25.15], [-4.5, 6.55, 24.99], [-7.22, 7.0, 24.58], [-7.98, 8.53, 24.34], [-9.81, 3.94, 24.2], [-5.72, 6.69, 23.76], [-6.79, 3.95, 23.48], [-6.07, 2.39, 23.24], [-8.49, 4.11, 23.13], [-5.93, 5.32, 22.73], [-2.97, 6.62, 22.69], [-5.42, 7.93, 22.44], [-3.73, 8.13, 22.24], [-6.76, 8.67, 21.59], [-8.84, 4.69, 21.63], [-6.55, 5.83, 21.2], [-7.54, 7.27, 21.11], [-7.43, 4.43, 20.85], [-0.15, 0.85, 21.07], [-1.15, 3.68, 40.52], [1.47, 5.11, 41.1], [-0.84, 0.75, 40.95], [-3.0, 8.3, 40.42], [0.2, 4.63, 40.21], [-0.66, 2.01, 39.92], [-2.5, 3.77, 39.24], [-9.33, 5.36, 39.01], [-1.86, 2.28, 38.69], [-2.23, 8.05, 38.85], [0.54, 4.8, 38.55], [-2.12, 5.17, 38.3], [-2.92, 6.66, 38.05], [-4.46, 2.21, 37.8], [-0.69, 4.87, 37.38], [-1.65, 2.08, 37.04], [-0.79, 0.64, 36.81], [-3.29, 2.04, 36.51], [-0.82, 3.46, 36.42], [-8.12, 8.84, 36.36], [-0.47, 6.14, 36.27], [1.13, 6.57, 35.88], [-1.82, 6.51, 35.29], [-3.4, 2.04, 34.77], [-1.05, 3.79, 34.75], [-2.19, 5.04, 34.48], [-1.83, 2.36, 34.2], [1.17, 6.83, 34.16], [-1.39, 7.74, 34.16], [-9.48, 5.06, 34.12], [0.36, 4.14, 33.85], [-3.6, 4.69, 33.57], [-0.85, 1.13, 33.55], [0.73, 5.61, 33.03], [-1.48, 7.46, 32.45], [-8.16, 8.84, 32.01], [-0.49, 6.14, 31.98], [-3.35, 4.38, 31.89], [-0.71, 1.17, 31.83], [-3.44, 1.55, 31.51], [-4.2, 3.05, 31.22], [-3.24, 5.76, 30.86], [-1.97, 1.25, 30.66], [-0.37, 5.76, 30.29], [0.39, 4.26, 30.01], [-1.99, 5.68, 29.69], [0.48, 7.1, 29.63], [-9.43, 5.24, 29.53], [-1.78, 2.52, 29.51], [-0.2, 2.95, 29.07], [-3.1, 2.9, 28.48], [-2.13, 5.65, 27.97], [0.23, 7.4, 27.95], [-3.47, 1.43, 27.67], [-0.55, 5.97, 27.39], [-0.11, 3.22, 27.36], [-2.66, 4.13, 27.36], [-8.21, 8.67, 27.32], [-0.91, 0.53, 27.04], [-2.32, 8.3, 26.77], [0.42, 4.74, 26.75], [-0.56, 2.0, 26.28], [-2.77, 3.86, 25.67], [-9.47, 5.24, 25.28], [-1.87, 2.48, 25.32], [-2.09, 7.94, 25.07], [0.62, 4.72, 24.96], [-2.04, 5.02, 24.66], [-2.84, 6.51, 24.38], [-4.63, 2.17, 24.14], [-0.59, 4.58, 23.72], [-1.86, 2.02, 23.7], [-1.23, 0.48, 23.62], [-3.43, 2.21, 22.95], [-0.7, 2.99, 22.87], [-7.88, 9.28, 22.71], [-0.38, 5.72, 22.43], [1.0, 6.78, 22.18], [-1.83, 5.68, 21.48], [-3.85, 1.85, 21.28], [-1.23, 2.43, 21.24], [-2.24, 4.07, 21.04], [-2.46, 0.9, 21.05], [-2.73, 8.27, 20.89]], "relaxed_positions_A": [[-7.66, 7.03, 7.12], [-6.38, 6.38, 6.9], [-6.38, 5.41, 8.13], [-7.66, 4.53, 8.15], [-7.66, 3.61, 9.47], [-6.38, 6.32, 9.45], [-6.38, 5.42, 10.72], [-7.66, 4.51, 10.72], [-7.66, 7.22, 12.0], [-6.38, 6.32, 12.0], [-6.38, 5.42, 13.27], [-7.66, 4.51, 13.27], [-7.66, 3.61, 14.55], [-6.38, 6.32, 14.55], [-6.38, 5.42, 15.83], [-7.66, 4.51, 15.83], [-7.67, 3.6, 17.09], [-6.38, 6.31, 17.09], [-6.38, 5.35, 18.33], [-7.68, 4.49, 18.35], [-7.59, 3.57, 19.65], [-6.29, 6.28, 19.52], [-7.66, 10.64, 7.12], [-6.38, 9.99, 6.9], [-6.38, 9.02, 8.13], [-7.66, 8.14, 8.15], [-7.66, 7.22, 9.47], [-6.38, 9.93, 9.45], [-6.38, 9.03, 10.72], [-7.66, 8.12, 10.72], [-10.21, 3.61, 12.0], [-6.38, 9.93, 12.0], [-6.38, 9.03, 13.27], [-7.66, 8.12, 13.27], [-7.66, 7.22, 14.55], [-6.38, 9.93, 14.55], [-6.38, 9.03, 15.83], [-7.66, 8.12, 15.83], [-7.67, 7.23, 17.12], [-6.39, 9.92, 17.13], [-6.41, 9.01, 18.47], [-7.67, 8.12, 18.44], [-7.71, 7.09, 19.63], [-6.4, 9.88, 19.82], [-5.11, 7.03, 7.12], [-3.83, 6.38, 6.9], [-3.83, 5.41, 8.13], [-5.11, 4.53, 8.15], [-5.11, 3.61, 9.47], [-3.83, 6.32, 9.45], [-3.83, 5.42, 10.72], [-5.11, 4.51, 10.72], [-5.11, 7.22, 12.0], [-3.83, 6.32, 12.0], [-3.83, 5.42, 13.27], [-5.11, 4.51, 13.27], [-5.11, 3.61, 14.55], [-3.83, 6.32, 14.55], [-3.83, 5.42, 15.83], [-5.11, 4.51, 15.83], [-5.1, 3.59, 17.06], [-3.83, 6.32, 17.1], [-3.81, 5.43, 18.41], [-5.07, 4.5, 18.36], [-5.13, 3.42, 19.38], [-3.84, 6.38, 19.65], [-7.66, 3.42, 7.12], [-6.38, 2.76, 6.9], [-3.83, 9.02, 8.13], [-5.11, 8.14, 8.15], [-5.11, 7.22, 9.47], [-6.38, 2.71, 9.45], [-3.83, 9.03, 10.72], [-5.11, 8.12, 10.72], [-7.66, 3.61, 12.0], [-6.38, 2.71, 12.0], [-3.83, 9.03, 13.27], [-5.11, 8.12, 13.27], [-5.11, 7.22, 14.55], [-6.38, 2.71, 14.55], [-3.83, 9.03, 15.83], [-5.11, 8.12, 15.83], [-5.11, 7.21, 17.07], [-6.38, 2.7, 17.07], [-3.82, 9.04, 18.37], [-5.11, 8.15, 18.39], [-5.05, 7.04, 19.34], [-6.36, 2.76, 19.54], [-2.55, 7.03, 7.12], [-1.28, 6.38, 6.9], [-1.28, 5.41, 8.13], [-2.55, 4.53, 8.15], [-2.55, 3.61, 9.47], [-1.28, 6.32, 9.45], [-1.28, 5.42, 10.72], [-2.55, 4.51, 10.72], [-2.55, 7.22, 12.0], [-1.28, 6.32, 12.0], [-1.28, 5.42, 13.27], [-2.55, 4.51, 13.27], [-2.55, 3.61, 14.55], [-1.28, 6.32, 14.55], [-1.28, 5.42, 15.83], [-2.55, 4.51, 15.83], [-2.54, 3.62, 17.11], [-1.28, 6.33, 17.14], [-1.3, 5.47, 18.47], [-2.54, 4.56, 18.4], [-2.51, 3.67, 19.66], [-1.34, 6.42, 19.8], [-5.11, 3.42, 7.12], [-3.83, 2.76, 6.9], [-3.83, 1.8, 8.13], [-2.55, 8.14, 8.15], [-2.55, 7.22, 9.47], [-3.83, 2.71, 9.45], [-3.83, 1.81, 10.72], [-2.55, 8.12, 10.72], [-5.11, 3.61, 12.0], [-3.83, 2.71, 12.0], [-3.83, 1.81, 13.27], [-2.55, 8.12, 13.27], [-2.55, 7.22, 14.55], [-3.83, 2.71, 14.55], [-3.83, 1.81, 15.83], [-2.55, 8.12, 15.83], [-2.55, 7.23, 17.11], [-3.82, 2.71, 17.11], [-3.82, 1.79, 18.38], [-2.55, 8.15, 18.37], [-2.63, 7.31, 19.69], [-3.82, 2.79, 19.72], [-0.0, 3.42, 7.12], [-8.94, 6.38, 6.9], [-8.94, 5.41, 8.13], [-0.0, 0.92, 8.15], [-7.66, 10.83, 9.47], [-8.94, 6.32, 9.45], [-8.94, 5.42, 10.72], [0.0, 0.9, 10.72], [0.0, 3.61, 12.0], [-8.94, 6.32, 12.0], [-8.94, 5.42, 13.27], [0.0, 0.9, 13.27], [-7.66, 10.83, 14.55], [-8.94, 6.32, 14.55], [-8.94, 5.42, 15.83], [0.0, 0.9, 15.83], [-7.67, 10.81, 17.12], [-8.94, 6.32, 17.08], [-8.95, 5.36, 18.36], [-0.0, 0.86, 18.39], [2.49, 7.19, 19.74], [-8.99, 6.32, 19.53], [-0.0, 7.03, 7.12], [1.28, 6.38, 6.9], [1.28, 5.41, 8.13], [-0.0, 4.53, 8.15], [0.0, 3.61, 9.47], [1.28, 6.32, 9.45], [1.28, 5.42, 10.72], [0.0, 4.51, 10.72], [0.0, 7.22, 12.0], [1.28, 6.32, 12.0], [1.28, 5.42, 13.27], [0.0, 4.51, 13.27], [0.0, 3.61, 14.55], [1.28, 6.32, 14.55], [1.28, 5.42, 15.83], [0.0, 4.51, 15.83], [0.0, 3.61, 17.07], [1.27, 6.31, 17.12], [1.27, 5.45, 18.47], [-0.01, 4.58, 18.41], [0.05, 3.44, 19.31], [1.25, 6.35, 19.71], [-2.55, 3.42, 7.12], [-1.28, 2.76, 6.9], [-1.28, 1.8, 8.13], [-2.55, 0.92, 8.15], [0.0, 7.22, 9.47], [-1.28, 2.71, 9.45], [-1.28, 1.81, 10.72], [0.0, 8.12, 10.72], [-2.55, 3.61, 12.0], [-1.28, 2.71, 12.0], [-1.28, 1.81, 13.27], [-2.55, 0.9, 13.27], [0.0, 7.22, 14.55], [-1.28, 2.71, 14.55], [-1.28, 1.81, 15.83], [-2.55, 0.9, 15.83], [-0.0, 7.21, 17.12], [-1.27, 2.7, 17.09], [-1.27, 1.74, 18.36], [-2.57, 0.9, 18.41], [0.03, 7.24, 19.75], [-1.23, 2.74, 19.51], [-6.26, 5.49, 40.57], [-3.65, 6.91, 41.14], [-5.95, 2.55, 41.0], [2.1, 6.5, 40.46], [-4.91, 6.44, 40.26], [-5.77, 3.82, 39.96], [-7.61, 5.58, 39.29], [-4.23, 3.56, 39.05], [-6.97, 4.09, 38.73], [-7.35, 9.86, 38.9], [-4.58, 6.61, 38.6], [-7.24, 6.98, 38.34], [-8.04, 8.47, 38.1], [-9.58, 4.02, 37.85], [-5.81, 6.67, 37.43], [-6.77, 3.89, 37.08], [-5.91, 2.45, 36.85], [-8.41, 3.85, 36.55], [-5.93, 5.27, 36.46], [-3.03, 7.04, 36.41], [-5.59, 7.95, 36.32], [-3.99, 8.37, 35.93], [-6.94, 8.32, 35.34], [-8.52, 3.84, 34.82], [-6.16, 5.59, 34.8], [-7.31, 6.85, 34.53], [-6.94, 4.16, 34.24], [-3.95, 8.64, 34.21], [-6.5, 9.54, 34.21], [-4.39, 3.26, 34.17], [-4.75, 5.95, 33.9], [-8.71, 6.5, 33.62], [-5.97, 2.94, 33.6], [-4.39, 7.41, 33.08], [-6.59, 9.27, 32.5], [-3.07, 7.04, 32.06], [-5.61, 7.95, 32.03], [-8.46, 6.19, 31.94], [-5.83, 2.97, 31.88], [-8.55, 3.36, 31.56], [-9.32, 4.86, 31.27], [-8.36, 7.56, 30.91], [-7.08, 3.05, 30.71], [-5.49, 7.57, 30.34], [-4.72, 6.07, 30.06], [-7.11, 7.49, 29.74], [-4.64, 8.9, 29.68], [-4.34, 3.43, 29.58], [-6.9, 4.33, 29.56], [-5.32, 4.76, 29.12], [-8.22, 4.71, 28.53], [-7.24, 7.45, 28.02], [-4.89, 9.2, 28.0], [-8.58, 3.24, 27.72], [-5.67, 7.77, 27.44], [-5.23, 5.03, 27.41], [-7.78, 5.93, 27.4], [-3.11, 6.87, 27.37], [-6.03, 2.34, 27.09], [-7.44, 10.11, 26.82], [-4.69, 6.55, 26.8], [-5.69, 3.82, 26.3], [-7.87, 5.7, 25.65], [-4.37, 3.43, 25.3], [-6.85, 4.39, 25.2], [-7.13, 9.76, 25.19], [-4.51, 6.54, 25.04], [-7.24, 7.0, 24.62], [-8.0, 8.53, 24.38], [-9.82, 3.94, 24.25], [-5.72, 6.69, 23.81], [-6.79, 3.95, 23.52], [-6.07, 2.39, 23.27], [-8.49, 4.08, 23.18], [-5.97, 5.33, 22.76], [-3.01, 6.6, 22.74], [-5.42, 7.93, 22.49], [-3.73, 8.13, 22.28], [-6.78, 8.63, 21.65], [-8.84, 4.58, 21.66], [-6.57, 5.82, 21.22], [-7.56, 7.26, 21.12], [-7.43, 4.41, 20.87], [-0.15, 0.83, 21.09], [-1.16, 3.68, 40.57], [1.46, 5.11, 41.14], [-0.85, 0.75, 41.0], [-3.01, 8.3, 40.46], [0.19, 4.63, 40.26], [-0.67, 2.01, 39.96], [-2.51, 3.77, 39.29], [-9.34, 5.36, 39.05], [-1.87, 2.28, 38.73], [-2.24, 8.05, 38.9], [0.52, 4.8, 38.6], [-2.13, 5.17, 38.34], [-2.93, 6.66, 38.1], [-4.47, 2.21, 37.85], [-0.7, 4.87, 37.43], [-1.66, 2.08, 37.08], [-0.8, 0.64, 36.85], [-3.3, 2.04, 36.55], [-0.83, 3.46, 36.46], [-8.13, 8.84, 36.41], [-0.48, 6.14, 36.32], [1.12, 6.57, 35.93], [-1.83, 6.51, 35.34], [-3.41, 2.04, 34.82], [-1.06, 3.79, 34.8], [-2.2, 5.05, 34.53], [-1.84, 2.36, 34.24], [1.16, 6.83, 34.21], [-1.4, 7.74, 34.21], [-9.5, 5.07, 34.17], [0.35, 4.14, 33.9], [-3.61, 4.69, 33.62], [-0.86, 1.13, 33.6], [0.72, 5.61, 33.08], [-1.49, 7.46, 32.5], [-8.17, 8.84, 32.06], [-0.5, 6.15, 32.03], [-3.36, 4.38, 31.94], [-0.72, 1.17, 31.88], [-3.45, 1.55, 31.56], [-4.21, 3.05, 31.27], [-3.25, 5.76, 30.91], [-1.98, 1.25, 30.71], [-0.38, 5.76, 30.34], [0.38, 4.26, 30.06], [-2.0, 5.68, 29.74], [0.47, 7.1, 29.68], [-9.44, 5.24, 29.58], [-1.79, 2.53, 29.56], [-0.21, 2.95, 29.12], [-3.11, 2.9, 28.53], [-2.14, 5.65, 28.02], [0.22, 7.4, 28.0], [-3.48, 1.44, 27.72], [-0.56, 5.97, 27.44], [-0.12, 3.22, 27.41], [-2.67, 4.13, 27.4], [-8.22, 8.68, 27.37], [-0.92, 0.53, 27.09], [-2.33, 8.3, 26.82], [0.41, 4.74, 26.8], [-0.57, 2.0, 26.32], [-2.77, 3.85, 25.72], [-9.47, 5.24, 25.32], [-1.87, 2.48, 25.35], [-2.11, 7.94, 25.12], [0.6, 4.71, 25.0], [-2.05, 5.02, 24.71], [-2.85, 6.51, 24.43], [-4.63, 2.17, 24.19], [-0.61, 4.6, 23.75], [-1.86, 2.02, 23.73], [-1.22, 0.49, 23.64], [-3.44, 2.19, 22.99], [-0.71, 3.01, 22.89], [-7.91, 9.26, 22.74], [-0.41, 5.76, 22.47], [1.0, 6.78, 22.2], [-1.85, 5.71, 21.51], [-3.85, 1.83, 21.32], [-1.2, 2.43, 21.25], [-2.19, 4.09, 21.05], [-2.45, 0.9, 21.08], [-2.71, 8.23, 20.94]], "largest_force_eV_per_A": 0.207}, "notes_on_the_results": {"warnings": ["Si₃N₄'s bare levels, and so the dipole, are those of its partly filled plane, and may be far from a real surface's. So may the line-up, where the crystals hardly bond.", "The joined cell has rearranged, moving an atom of N in Si₃N₄ by 2.5 Å, and another search could end elsewhere.", "Alone, the slab of Si₃N₄ has rearranged, moving an atom of N by 1.2 Å. Its bare levels are that slab's, and the work is measured against it."]}, "run_times": ["structure search with the learned potential PET-MAD and D3 (366 atoms): 2,442 s on 16 vCPUs (AMD EPYC).", "r²SCAN+rVV10 potentials and edges of a bulk crystal in our DFT code, 2 runs (2 to 28 atoms): 5 to 8 s each on 16 vCPUs (AMD EPYC).", "HSE06 band edges of a bulk crystal in our DFT code, 2 runs (2 to 28 atoms): 6 to 12 s each on 16 vCPUs (AMD EPYC).", "r²SCAN+rVV10 relaxation of a slab in our DFT code, 5 runs (168 to 366 atoms): 118 to 1,416 s each on 16 vCPUs (AMD EPYC).", "r²SCAN+rVV10 single point of a slab in our DFT code, 5 runs (168 to 366 atoms): 56 to 320 s each on 16 vCPUs (AMD EPYC, Intel Xeon)."]}